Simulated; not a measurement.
{"material": "Fd-3m La₂Hf₂O₇(110) on R3c BiAlO₃(11-20)", "family": "junctions of semiconductors and insulators", "design": {"substrate": "BiAlO3", "film": "La2Hf2O7", "fit": 1}, "method": "One abrupt interface between two stoichiometric slabs in vacuum, at 0 K, with the film strained to the substrate. Indices are on the axes of each space group's standard setting. Each crystal was relaxed beforehand in r²SCAN+rVV10 in VASP. The learned potential PET-MAD ranked its faces and endings, and with D3 chose the arrangement, and but for magnetic metals and some other magnets set the film's thinning and inner displacements and each slab's far face, which DFT holds as they are. r²SCAN+rVV10 in our DFT code (PAW, 480 eV, dipole correction) relaxed up to 6 Å on each side of the interface, and the same atoms of each slab alone, for up to three pairs of endings. The values are those of the pair with the highest work of separation less the cost of its two cuts, which is the potential's less what the bare slabs gain in DFT. That pair's bare substrate is then looked up in a table, made once beforehand, of the slabs that this library's calculations relaxed for the same cut of that face. The lowest in the same cell and on the same k-mesh is taken, unless one on another mesh, or in a smaller cell that tiles this one, is clearly lower. Any with more paired anions is passed over. The table's slab is run as it stands, in this cell and on this k-mesh, and here it's 0.26 J/m² lower than the search's own. So the work of separation, the substrate's bare levels and the dipole are that slab's. The bare film is the search's own, and may not be its lowest. The field that carries the joined cell's band edges to the interface is still fitted with the search's own slab. Band edges are those of the unstrained bulk crystals in HSE06, plus any spin–orbit shift, lined up by the atoms' potentials in each slab's middle, and followed to the interface along any field there. The spin–orbit shifts of BiAlO₃ are HSE06's own, on that build. They're how far the whole zone's edges move, against the mean potential, when the coupling is turned on. The spin–orbit shifts of La₂Hf₂O₇ are from r²SCAN in VASP.", "check_against_measurements": {"summary": "The valence offsets were compared with published measurements on 103 pairs, whatever face was measured, and the conduction offsets on 40, many of them derived from measured gaps. They were 0.91 and 0.93 eV off (root mean square). Half of the valence offsets were within 0.38 eV, but 19 missed by over 1 eV, and the worst by 3.9 eV. Sorted afterwards, those with a face that is said to be made neutral by a partly filled plane, or with a warning of a field, did no better than predicting no change, and those with a gap of over 6 eV were about 1.2 eV off. The work and the dipole are unchecked. About a fifth of the library was added after this comparison: most of its magnets, ordered alloys and semimetals, every crystal of over 24 atoms, and those with Pr, Nd or a noble gas.", "properties": {"valence offset": {"bar": "missed, with a mean error in a change of 0.92 eV, against a bar of 0.35 and 1.76 for predicting no change", "least_change_taken_as_resolved": "0.95 eV"}, "conduction offset": {"bar": "missed, with a mean error in a change of 0.70 eV, against a bar of 0.35 and 1.42 for predicting no change", "least_change_taken_as_resolved": "0.95 eV"}}}, "known_limit": "Our DFT code often warns that a k-mesh, which is shifted off Γ, lacks the crystal's symmetry. For 107 bulk crystals with that warning, the HSE06 gaps were within 0.1 eV of VASP's. Its effect on the slabs is untested.", "warnings": ["Nothing tests how far the two crystals would react in time, or whether this interface could be grown. Other faces, endings or oxygen contents can give very different values."], "caution": "Some of these results are doubtful; see the notes after them.", "substrate": {"formula": "BiAlO3", "space_group": "R3c", "lattice_lengths_A": [5.351, 5.351, 13.242], "face": "(11-20)", "cells_in_the_ending": 1, "outer_planes_before_relaxing": "O₂, Bi₂Al₂O at 1.4 Å, O at 1.6 Å, O₄ at 2.7 Å (the cut goes through a plane of O₄, and leaves it partly filled, with O₂)", "on_the_relaxed_bare_face": "each element's outermost atom lies at a depth of 0.0 Å for Bi, 0.3 Å for O and 1.4 Å for Al", "hse06_gap_eV": 3.56, "r2scan_rvv10_gap_without_spin_orbit_coupling_eV": 3.33, "spin_orbit_coupling_included": true, "bare_ionisation_energy_eV": 6.11, "bare_electron_affinity_eV": 2.55}, "film": {"formula": "La2Hf2O7", "space_group": "Fd-3m", "lattice_lengths_A": [10.736, 10.736, 10.736], "face": "(110)", "cells_in_the_ending": 1, "outer_planes_before_relaxing": "O₂, LaHf at 0.3 Å, O₂ at 0.7 Å, La₂Hf₂O₆ at 2.2 Å (the cut goes through a plane of O₄, and leaves it partly filled, with O₂)", "on_the_relaxed_bare_face": "each element's outermost atom lies at a depth of 0.0 Å for O, 0.2 Å for La and 0.3 Å for Hf", "note": "The lattice lengths are the unstrained crystal's, and the bare levels the strained film's.", "hse06_gap_eV": 5.9, "r2scan_rvv10_gap_without_spin_orbit_coupling_eV": 4.76, "spin_orbit_coupling_included": true, "bare_ionisation_energy_eV": 6.69, "bare_electron_affinity_eV": 0.79}, "fit": "1 cell of La₂Hf₂O₇(110) on 2 of BiAlO₃(11-20), with [1-10] along [2-201], in 81.8 Å² and 250 atoms; the film is strained by +0.7% and −0.3% in the plane and +0.0% along its normal", "values": {"valence_offset_eV": 0.0, "conduction_offset_eV": 2.35, "work_of_separation_J_per_m2": 1.0, "shortest_distance_across_A": 1.8, "interface_dipole_eV": 0.59, "alignment": "between types I and II, as the two valence edges are nearly level"}, "standard_errors": {}, "definitions": {"valence_offset_eV": "The film's valence edge less the substrate's.", "conduction_offset_eV": "The film's conduction edge less the substrate's.", "work_of_separation_J_per_m2": "The energy to part the interface into two relaxed slabs, with the film still strained.", "shortest_distance_across_A": "The shortest distance between an atom of the substrate and one of the film.", "interface_dipole_eV": "How far joining raises the film's levels against the substrate's, from where a common vacuum level puts them."}, "search": ["the learned potential PET-MAD, with D3's dispersion, relaxed 48 placings of 3 pairs of endings, and has a work of separation of 1.35 J/m² for this one, against its own bare slabs", "BiAlO₃ ends, before relaxing and in one cell of its face, in O₂, Bi₂Al₂O at 1.4 Å, O at 1.6 Å, O₄ at 2.7 Å (the cut goes through a plane of O₄, and leaves it partly filled, with O₂)", "La₂Hf₂O₇ ends, before relaxing and in one cell of its face, in O₂, LaHf at 0.3 Å, O₂ at 0.7 Å, La₂Hf₂O₆ at 2.2 Å (the cut goes through a plane of O₄, and leaves it partly filled, with O₂)"], "other_endings": ["with BiAlO₃ ending in O₂, Bi₂Al₂O at 1.4 Å, O at 1.7 Å, O₄ at 2.8 Å (the cut goes through a plane of O₄, and leaves it partly filled, with O₂), the search's own cells rank 0.13 J/m² behind in the same DFT, and that pair was taken no further", "with BiAlO₃ ending in O₂, Bi₂Al₂O at 1.2 Å, O at 1.5 Å, O₄ at 2.6 Å (the cut goes through a plane of O₄, and leaves it partly filled, with O₂), the search's own cells rank 0.54 J/m² behind in the same DFT, and that pair was taken no further"], "bonding": "shortest distance across 1.80 Å (O–Al, the film's atom first); contacts within 1.17 times their covalent radii and 0.7 Å of both atoms' shortest: O–Al 2.4 per nm² at 1.80 Å, O–Bi 1.2 per nm² at 2.20 Å, Hf–O 3.7 per nm² at 2.28–2.42 Å, La–O 4.9 per nm² at 2.41–3.03 Å", "structure": {"cell_A": [[0.073, 7.593, 0.0], [-10.776, 0.0, 0.0], [0.0, 0.0, 51.84]], "symbols": "O O O Bi Bi Al Al O O O O O O Bi Bi Al Al O O O O O O Bi Bi Al Al O O O O O O Bi Bi Al Al O O O O O O Bi Bi Al Al O O O O O O Bi Bi Al Al O O O O O O Bi Bi Al Al O O O O O O Bi Bi Al Al O O O O O O Bi Bi Al Al O O O O O O Bi Bi Al Al O O O O O O Bi Bi Al Al O O O O O O Bi Bi Al Al O O O O O O Bi Bi Al Al O O O O O O Bi Bi Al Al O O O O O La Hf O O La La Hf Hf O O O O O O O O O O La La Hf Hf O O O O La La Hf Hf O O O O O O O O O O La La Hf Hf O O O O La La Hf Hf O O O O O O O O O O La La Hf Hf O O O O La La Hf Hf O O O O O O O O O O La La Hf Hf O O O O La La Hf Hf O O O O O O O O La Hf O O", "substrate_atoms": 140, "positions_from_the_learned_potential_A": [[-1.21, 2.32, 6.57], [-0.97, 5.78, 6.74], [-2.34, 0.22, 7.64], [-5.54, 0.1, 7.65], [-5.54, 3.9, 7.47], [-2.26, 5.96, 8.07], [-2.27, 2.04, 8.04], [-2.21, 4.07, 8.18], [-0.82, 1.87, 9.11], [-3.72, 6.19, 9.09], [-0.96, 6.3, 9.3], [-3.55, 2.04, 9.29], [-4.9, 4.06, 10.3], [-2.66, 3.9, 10.6], [-2.67, 0.14, 10.6], [-5.08, 2.13, 10.51], [-5.02, 5.93, 10.52], [-4.89, 0.27, 10.85], [-3.46, 5.84, 11.72], [-1.0, 2.37, 11.83], [-3.69, 2.36, 11.92], [-0.77, 5.86, 12.03], [-2.24, 0.26, 13.0], [-5.33, 0.04, 13.22], [-5.29, 3.84, 13.22], [-2.33, 5.91, 13.22], [-2.36, 2.12, 13.22], [-2.2, 4.06, 13.43], [-0.81, 2.07, 14.41], [-3.68, 6.17, 14.49], [-0.98, 6.17, 14.62], [-3.5, 2.07, 14.71], [-4.89, 4.06, 15.68], [-2.59, 3.84, 15.89], [-2.63, 0.04, 15.89], [-5.06, 2.12, 15.89], [-5.02, 5.91, 15.89], [-4.93, 0.26, 16.11], [-3.46, 5.86, 17.08], [-1.02, 2.37, 17.17], [-3.71, 2.37, 17.3], [-0.77, 5.86, 17.38], [-2.24, 0.26, 18.36], [-5.33, 0.04, 18.57], [-5.29, 3.84, 18.57], [-2.33, 5.91, 18.57], [-2.36, 2.12, 18.57], [-2.2, 4.06, 18.78], [-0.8, 2.07, 19.77], [-3.66, 6.19, 19.82], [-0.97, 6.16, 20.01], [-3.51, 2.04, 19.99], [-4.83, 4.06, 20.98], [-2.63, 3.88, 21.18], [-2.72, 0.12, 21.13], [-5.05, 2.1, 21.25], [-5.03, 5.94, 21.27], [-4.94, 0.26, 21.38], [-3.45, 5.88, 22.35], [-0.95, 2.32, 22.53], [-3.64, 2.34, 22.52], [-0.72, 5.94, 22.9], [-2.11, 0.25, 23.95], [-5.44, 0.18, 24.61], [-5.48, 3.9, 24.01], [-2.37, 5.91, 23.74], [-2.36, 2.14, 23.78], [-2.1, 4.07, 24.0], [-0.62, 2.09, 25.13], [-0.78, 6.62, 26.02], [-6.6, 2.32, 6.57], [-6.36, 5.78, 6.74], [-7.72, 0.22, 7.64], [-0.15, 0.1, 7.65], [-0.15, 3.9, 7.47], [-7.65, 5.96, 8.07], [-7.66, 2.04, 8.04], [-7.6, 4.07, 8.18], [-6.21, 1.87, 9.11], [-9.11, 6.19, 9.09], [-6.34, 6.3, 9.3], [-8.94, 2.04, 9.29], [-10.29, 4.06, 10.3], [-8.05, 3.9, 10.6], [-8.06, 0.14, 10.6], [-10.47, 2.13, 10.51], [-10.41, 5.93, 10.52], [-10.28, 0.27, 10.85], [-8.84, 5.84, 11.72], [-6.39, 2.37, 11.83], [-9.07, 2.36, 11.92], [-6.16, 5.86, 12.03], [-7.62, 0.26, 13.0], [-10.71, 0.04, 13.22], [-10.68, 3.84, 13.22], [-7.72, 5.91, 13.22], [-7.75, 2.12, 13.22], [-7.59, 4.06, 13.43], [-6.19, 2.07, 14.41], [-9.06, 6.17, 14.49], [-6.37, 6.17, 14.62], [-8.89, 2.07, 14.71], [-10.28, 4.06, 15.68], [-7.98, 3.84, 15.89], [-8.02, 0.04, 15.89], [-10.45, 2.12, 15.89], [-10.41, 5.91, 15.89], [-10.32, 0.26, 16.11], [-8.85, 5.86, 17.08], [-6.41, 2.37, 17.17], [-9.1, 2.37, 17.3], [-6.16, 5.86, 17.38], [-7.62, 0.26, 18.36], [-10.71, 0.04, 18.57], [-10.68, 3.84, 18.57], [-7.72, 5.91, 18.57], [-7.75, 2.12, 18.57], [-7.59, 4.06, 18.78], [-6.22, 2.09, 19.78], [-9.01, 6.07, 19.92], [-6.37, 6.13, 19.98], [-8.9, 2.12, 20.08], [-10.28, 4.07, 21.2], [-8.01, 4.0, 21.13], [-8.04, 0.07, 21.25], [-10.43, 2.08, 21.24], [-10.45, 5.98, 21.35], [-10.26, 0.25, 21.41], [-8.85, 5.88, 22.51], [-6.32, 2.42, 22.57], [-9.14, 2.3, 22.78], [-6.13, 5.66, 22.71], [-7.7, 0.24, 23.71], [-10.73, 0.09, 24.34], [-10.6, 3.73, 23.82], [-7.56, 5.91, 23.8], [-7.66, 2.11, 23.78], [-7.68, 4.04, 24.1], [-6.52, 2.05, 25.24], [-6.56, 6.07, 25.34], [-4.18, 6.11, 45.26], [-4.24, 1.9, 45.27], [-2.75, 4.01, 45.06], [-3.13, 0.21, 44.92], [-1.6, 1.68, 44.69], [-1.54, 6.33, 44.71], [-5.65, 2.14, 43.29], [-5.61, 5.88, 43.29], [-0.4, 2.01, 43.1], [-0.35, 5.99, 43.11], [-4.02, 4.0, 43.24], [-6.86, 0.22, 43.16], [-10.26, 0.2, 43.17], [-0.84, 4.0, 43.45], [-3.82, 0.2, 43.11], [-7.15, 4.01, 43.19], [-1.63, 1.79, 41.6], [-9.65, 2.46, 41.76], [-9.62, 5.54, 41.75], [-1.59, 6.21, 41.61], [-8.34, 0.21, 41.45], [-3.07, 4.0, 41.19], [-3.03, 0.2, 41.22], [-8.24, 4.01, 41.42], [-4.23, 6.23, 40.93], [-6.95, 5.56, 40.92], [-6.98, 2.44, 40.93], [-4.27, 1.79, 40.93], [-0.21, 5.9, 39.4], [-0.25, 2.11, 39.4], [-5.6, 5.9, 39.4], [-5.63, 2.11, 39.4], [-9.69, 0.2, 39.4], [-1.58, 4.01, 39.4], [-4.75, 4.0, 39.4], [-6.52, 0.21, 39.4], [-9.18, 4.0, 39.4], [-2.09, 0.2, 39.4], [-6.95, 5.56, 37.85], [-4.24, 6.25, 37.85], [-4.29, 1.77, 37.84], [-6.98, 2.44, 37.84], [-2.92, 4.01, 37.5], [-8.35, 0.21, 37.5], [-8.31, 4.0, 37.5], [-2.96, 0.21, 37.5], [-9.67, 2.45, 37.16], [-1.6, 1.76, 37.16], [-1.55, 6.24, 37.16], [-9.65, 5.56, 37.17], [-5.64, 2.11, 35.61], [-5.6, 5.9, 35.61], [-0.25, 2.11, 35.61], [-0.21, 5.9, 35.61], [-4.27, 4.0, 35.61], [-7.0, 0.21, 35.61], [-10.18, 0.2, 35.61], [-1.09, 4.01, 35.61], [-3.83, 0.21, 35.61], [-7.44, 4.0, 35.61], [-1.6, 1.76, 34.05], [-9.67, 2.45, 34.05], [-9.64, 5.57, 34.05], [-1.55, 6.24, 34.05], [-8.35, 0.21, 33.71], [-2.92, 4.0, 33.71], [-2.96, 0.21, 33.71], [-8.31, 4.0, 33.71], [-4.25, 6.24, 33.37], [-6.95, 5.56, 33.37], [-6.98, 2.44, 33.37], [-4.29, 1.77, 33.37], [-0.18, 5.86, 31.88], [-0.2, 2.16, 31.89], [-5.63, 5.93, 31.79], [-5.66, 2.07, 31.76], [-9.71, 0.21, 31.87], [-1.65, 3.98, 31.86], [-4.76, 3.99, 31.76], [-6.53, 0.22, 31.84], [-9.17, 4.06, 31.81], [-2.14, 0.17, 31.82], [-6.97, 5.59, 30.27], [-4.24, 6.3, 30.26], [-4.3, 1.64, 30.16], [-6.99, 2.5, 30.27], [-3.16, 4.01, 29.98], [-8.42, 0.25, 29.84], [-8.3, 4.08, 29.81], [-2.9, 0.13, 29.95], [-9.69, 2.52, 29.64], [-1.53, 1.88, 29.89], [-1.45, 5.98, 29.94], [-9.62, 5.67, 29.45], [-5.94, 2.18, 27.8], [-5.95, 5.9, 27.76], [-0.4, 2.15, 28.29], [-0.42, 6.14, 28.18], [-4.36, 4.07, 27.92], [-7.09, 0.27, 28.12], [-10.33, 0.36, 28.11], [-0.65, 4.14, 27.71], [-4.74, 0.25, 26.74], [-7.41, 4.03, 27.99], [-2.22, 1.85, 27.43], [-2.42, 6.91, 28.01], [-2.62, 3.98, 26.34], [-2.75, 0.29, 26.22], [-3.39, 6.05, 25.22], [-3.48, 2.04, 25.19]], "relaxed_positions_A": [[-1.21, 2.32, 6.57], [-0.97, 5.78, 6.74], [-2.34, 0.22, 7.64], [-5.54, 0.1, 7.65], [-5.54, 3.9, 7.47], [-2.26, 5.96, 8.07], [-2.27, 2.04, 8.04], [-2.21, 4.07, 8.18], [-0.82, 1.87, 9.11], [-3.72, 6.19, 9.09], [-0.96, 6.3, 9.3], [-3.55, 2.04, 9.29], [-4.9, 4.06, 10.3], [-2.66, 3.9, 10.6], [-2.67, 0.14, 10.6], [-5.08, 2.13, 10.51], [-5.02, 5.93, 10.52], [-4.89, 0.27, 10.85], [-3.46, 5.84, 11.72], [-1.0, 2.37, 11.83], [-3.69, 2.36, 11.92], [-0.77, 5.86, 12.03], [-2.24, 0.26, 13.0], [-5.33, 0.04, 13.22], [-5.29, 3.84, 13.22], [-2.33, 5.91, 13.22], [-2.36, 2.12, 13.22], [-2.2, 4.06, 13.43], [-0.81, 2.07, 14.41], [-3.68, 6.17, 14.49], [-0.98, 6.17, 14.62], [-3.5, 2.07, 14.71], [-4.89, 4.06, 15.68], [-2.59, 3.84, 15.89], [-2.63, 0.04, 15.89], [-5.06, 2.12, 15.89], [-5.02, 5.91, 15.89], [-4.93, 0.26, 16.11], [-3.46, 5.86, 17.08], [-1.02, 2.37, 17.17], [-3.71, 2.37, 17.3], [-0.77, 5.86, 17.38], [-2.24, 0.26, 18.36], [-5.33, 0.04, 18.57], [-5.29, 3.84, 18.57], [-2.33, 5.91, 18.57], [-2.36, 2.12, 18.57], [-2.2, 4.06, 18.78], [-0.79, 2.07, 19.75], [-3.67, 6.2, 19.81], [-0.97, 6.16, 19.99], [-3.51, 2.03, 19.99], [-4.84, 4.06, 20.95], [-2.64, 3.87, 21.21], [-2.75, 0.12, 21.15], [-5.07, 2.11, 21.27], [-5.05, 5.93, 21.27], [-4.95, 0.26, 21.37], [-3.47, 5.86, 22.34], [-0.97, 2.36, 22.51], [-3.63, 2.33, 22.51], [-0.74, 5.9, 22.89], [-2.11, 0.24, 23.92], [-5.45, 0.17, 24.65], [-5.54, 3.93, 24.12], [-2.4, 5.9, 23.75], [-2.36, 2.13, 23.79], [-2.13, 4.06, 24.01], [-0.65, 2.08, 25.09], [-0.81, 6.6, 26.01], [-6.6, 2.32, 6.57], [-6.36, 5.78, 6.74], [-7.72, 0.22, 7.64], [-0.15, 0.1, 7.65], [-0.15, 3.9, 7.47], [-7.65, 5.96, 8.07], [-7.66, 2.04, 8.04], [-7.6, 4.07, 8.18], [-6.21, 1.87, 9.11], [-9.11, 6.19, 9.09], [-6.34, 6.3, 9.3], [-8.94, 2.04, 9.29], [-10.29, 4.06, 10.3], [-8.05, 3.9, 10.6], [-8.06, 0.14, 10.6], [-10.47, 2.13, 10.51], [-10.41, 5.93, 10.52], [-10.28, 0.27, 10.85], [-8.84, 5.84, 11.72], [-6.39, 2.37, 11.83], [-9.07, 2.36, 11.92], [-6.16, 5.86, 12.03], [-7.62, 0.26, 13.0], [-10.71, 0.04, 13.22], [-10.68, 3.84, 13.22], [-7.72, 5.91, 13.22], [-7.75, 2.12, 13.22], [-7.59, 4.06, 13.43], [-6.19, 2.07, 14.41], [-9.06, 6.17, 14.49], [-6.37, 6.17, 14.62], [-8.89, 2.07, 14.71], [-10.28, 4.06, 15.68], [-7.98, 3.84, 15.89], [-8.02, 0.04, 15.89], [-10.45, 2.12, 15.89], [-10.41, 5.91, 15.89], [-10.32, 0.26, 16.11], [-8.85, 5.86, 17.08], [-6.41, 2.37, 17.17], [-9.1, 2.37, 17.3], [-6.16, 5.86, 17.38], [-7.62, 0.26, 18.36], [-10.71, 0.04, 18.57], [-10.68, 3.84, 18.57], [-7.72, 5.91, 18.57], [-7.75, 2.12, 18.57], [-7.59, 4.06, 18.78], [-6.21, 2.09, 19.76], [-9.03, 6.11, 19.89], [-6.37, 6.14, 19.96], [-8.89, 2.1, 20.08], [-10.28, 4.07, 21.14], [-8.01, 3.97, 21.18], [-8.06, 0.07, 21.25], [-10.44, 2.08, 21.24], [-10.46, 5.97, 21.34], [-10.28, 0.25, 21.43], [-8.86, 5.87, 22.49], [-6.34, 2.44, 22.57], [-9.14, 2.31, 22.75], [-6.16, 5.65, 22.69], [-7.73, 0.23, 23.74], [-10.75, 0.07, 24.36], [-10.62, 3.74, 23.82], [-7.57, 5.92, 23.79], [-7.67, 2.09, 23.78], [-7.72, 4.05, 24.09], [-6.54, 2.06, 25.25], [-6.53, 6.01, 25.32], [-4.21, 6.1, 45.3], [-4.27, 1.89, 45.31], [-2.78, 4.0, 45.09], [-3.16, 0.2, 44.96], [-1.63, 1.67, 44.73], [-1.57, 6.32, 44.75], [-5.68, 2.13, 43.33], [-5.64, 5.87, 43.33], [-0.42, 2.0, 43.14], [-0.38, 5.98, 43.15], [-4.05, 3.99, 43.27], [-6.89, 0.21, 43.2], [-10.29, 0.19, 43.21], [-0.86, 3.99, 43.49], [-3.84, 0.19, 43.15], [-7.17, 4.0, 43.23], [-1.66, 1.78, 41.64], [-9.67, 2.46, 41.8], [-9.65, 5.54, 41.79], [-1.62, 6.2, 41.65], [-8.36, 0.2, 41.49], [-3.1, 3.99, 41.23], [-3.06, 0.2, 41.26], [-8.27, 4.0, 41.46], [-4.26, 6.22, 40.97], [-6.98, 5.55, 40.96], [-7.01, 2.44, 40.96], [-4.3, 1.78, 40.97], [-0.24, 5.89, 39.44], [-0.27, 2.1, 39.44], [-5.63, 5.89, 39.44], [-5.66, 2.1, 39.44], [-9.72, 0.19, 39.44], [-1.6, 4.0, 39.44], [-4.78, 3.99, 39.44], [-6.54, 0.2, 39.44], [-9.2, 3.99, 39.44], [-2.12, 0.2, 39.44], [-6.98, 5.55, 37.88], [-4.27, 6.24, 37.89], [-4.32, 1.76, 37.88], [-7.0, 2.44, 37.88], [-2.95, 4.0, 37.54], [-8.38, 0.2, 37.54], [-8.34, 4.0, 37.54], [-2.99, 0.2, 37.54], [-9.7, 2.44, 37.2], [-1.63, 1.76, 37.2], [-1.58, 6.23, 37.2], [-9.67, 5.56, 37.2], [-5.66, 2.1, 35.65], [-5.63, 5.89, 35.65], [-0.28, 2.1, 35.65], [-0.24, 5.89, 35.65], [-4.3, 3.99, 35.65], [-7.03, 0.21, 35.65], [-10.2, 0.2, 35.64], [-1.12, 4.0, 35.65], [-3.85, 0.2, 35.65], [-7.47, 3.99, 35.65], [-1.63, 1.76, 34.09], [-9.7, 2.44, 34.09], [-9.67, 5.56, 34.09], [-1.58, 6.23, 34.09], [-8.37, 0.2, 33.75], [-2.95, 4.0, 33.75], [-2.99, 0.2, 33.75], [-8.34, 4.0, 33.75], [-4.27, 6.23, 33.41], [-6.98, 5.55, 33.41], [-7.0, 2.44, 33.41], [-4.32, 1.76, 33.41], [-0.21, 5.85, 31.94], [-0.25, 2.14, 31.94], [-5.66, 5.92, 31.84], [-5.69, 2.06, 31.81], [-9.75, 0.2, 31.89], [-1.69, 3.97, 31.88], [-4.79, 3.99, 31.78], [-6.55, 0.21, 31.86], [-9.19, 4.05, 31.84], [-2.17, 0.17, 31.85], [-7.0, 5.58, 30.29], [-4.28, 6.3, 30.27], [-4.34, 1.64, 30.17], [-7.02, 2.5, 30.3], [-3.17, 4.0, 30.02], [-8.45, 0.24, 29.89], [-8.33, 4.07, 29.86], [-2.93, 0.12, 29.99], [-9.71, 2.51, 29.66], [-1.57, 1.87, 29.9], [-1.47, 5.98, 29.97], [-9.65, 5.66, 29.46], [-5.95, 2.17, 27.9], [-5.96, 5.89, 27.84], [-0.42, 2.15, 28.33], [-0.44, 6.12, 28.23], [-4.38, 4.06, 27.92], [-7.13, 0.26, 28.13], [-10.38, 0.35, 28.11], [-0.7, 4.13, 27.73], [-4.76, 0.24, 26.74], [-7.43, 4.02, 28.02], [-2.21, 1.85, 27.42], [-2.46, 6.9, 28.03], [-2.64, 3.97, 26.36], [-2.77, 0.28, 26.25], [-3.42, 6.06, 25.21], [-3.5, 2.01, 25.18]], "largest_force_eV_per_A": 0.052}, "notes_on_the_results": {"warnings": ["BiAlO₃'s bare levels, and so the dipole, are those of its partly filled plane, and may be far from a real surface's. So may the line-up, where the crystals hardly bond.", "La₂Hf₂O₇'s bare levels, and so the dipole, are those of its partly filled plane, and may be far from a real surface's. So may the line-up, where the crystals hardly bond.", "The joined cell has rearranged, moving an atom of O in La₂Hf₂O₇ by 1.9 Å, and another search could end elsewhere.", "The crystals have begun to react or mix, and the values include that. These atoms have lost at least half of their shortest bonds to their own crystal, and are bonded to the other: 1 O of BiAlO₃ (from Al to Hf) and 1 O of La₂Hf₂O₇ (from Hf to Bi).", "Alone, the slab of BiAlO₃ has rearranged, moving an atom of O by 2.3 Å. Its bare levels are that slab's, and the work is measured against it.", "The method joins the film to the table's slab again only where under 0.5 J/m² of work is left, so this joined cell is the search's own, and may not be the lowest. A lower one would have a higher work, and could have another line-up and dipole.", "The comparison with measurements had each search's own bare slabs and joined cell, so it doesn't test a work that is found this way.", "The comparison with measurements had no search of the whole zone, and took every spin–orbit shift from r²SCAN, so it doesn't test how the edges of BiAlO₃ are found here."]}, "run_times": ["structure search with the learned potential PET-MAD and D3 (250 atoms): 1,361 s on 16 vCPUs (Intel Xeon).", "r²SCAN+rVV10 potentials and edges of a bulk crystal in our DFT code, 2 runs (10 to 22 atoms): 5 to 9 s each on 16 vCPUs (AMD EPYC).", "HSE06 band edges of a bulk crystal in our DFT code (10 atoms): 10 s on 16 vCPUs (AMD EPYC).", "HSE06 band edges of a bulk crystal in our DFT code (22 atoms): 20 s on 60 vCPUs (AMD EPYC).", "r²SCAN+rVV10 relaxation of a slab in our DFT code, 7 runs (110 to 250 atoms): 72 to 2,100 s each on 16 vCPUs (AMD EPYC, Intel Xeon).", "r²SCAN+rVV10 single point of a slab in our DFT code, 7 runs (110 to 250 atoms): 61 to 605 s each on 16 vCPUs (AMD EPYC, Intel Xeon).", "r²SCAN+rVV10 single point of the table's slab in our DFT code (140 atoms): 182 s on 16 vCPUs (Intel Xeon).", "HSE06 band edges of BiAlO₃, at listed points and over the zone, in our DFT code (10 atoms): 27 s on 16 vCPUs (AMD EPYC).", "HSE06 band edges of BiAlO₃ over the zone, without and with spin–orbit coupling, each started from r²SCAN, in our DFT code (10 atoms): 549 s on 16 vCPUs (Intel Xeon).", "HSE06 band edges of La₂Hf₂O₇, at listed points and over the zone, in our DFT code (22 atoms): 41 s on 16 vCPUs (AMD EPYC)."]}